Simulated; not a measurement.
{"formula": "La4NiCu3", "space_group": "Pm", "property": "orbital make-up of the electronic states", "method": {"name": "r²SCAN, with Löwdin's projections of the states", "program": "our DFT code", "known_error": "In our tests on 61 crystals, our DFT code and VASP agreed within 0.05 eV on a centre and 1 point on a share nine times in ten, but another choice of orbitals often changes a share by 10 to 60% of itself, and typically moves a centre by 0.1 eV, or by 0.3 for an early metal's d and 0.7 for a metal's p."}, "notes": ["Our DFT code projects the states on free atoms' orbitals, made orthogonal by Löwdin's method, and our own script averages over energy, so counts and shares are approximate.", "A shell's centre is the mean energy of the middle 80% of its filled states, over all its element's atoms, and its marks are the means around their 10% and 90% points. Its count includes its share of the bonds, so a formally empty shell has one too.", "Energies are from the Fermi level, and states are counted down to −12 eV, or −17 for La 5d. A shell may have gaps between its marks, so its centre is a mean and needn't be a level. Weight in a distant band can pull a mark far out, and the centre too.", "Densities of states are of both spins, and are converged to about 5%, except beside narrow peaks and in dips. Those at the Fermi level are averaged over about 0.1 eV, so beside a steep edge they take in its tail.", "The rest of the states lies in shells that aren't named, such as most elements' outer s, or in no orbital, as between the atoms. Most metals' empty p shells aren't projected on, so their neighbours' counts and shares take in part of that weight.", "The d shell of La is wide enough to take in part of the neighbours' states, so its weight in the filled states and at the Fermi level can be too high.", "The f shell of La is empty in the free atom, so its count is mixed in from other states, and its weight in the filled states and at the Fermi level depends much on the projection."], "values": {"filled_shells": {"La 5d": {"electrons_per_atom": 2.4, "centre_eV": -1.69, "lower_mark_eV": -3.9, "upper_mark_eV": -0.2}, "La 4f": {"electrons_per_atom": 0.2, "centre_eV": -1.52, "lower_mark_eV": -3.5, "upper_mark_eV": -0.1}, "Ni 3d": {"electrons_per_atom": 8.9, "centre_eV": -1.68, "lower_mark_eV": -2.3, "upper_mark_eV": -1.1}, "Cu 3d": {"electrons_per_atom": 9.7, "centre_eV": -3.25, "lower_mark_eV": -3.7, "upper_mark_eV": -2.6}}, "states_at_the_fermi_level_per_eV_per_atom": 0.96, "mean_states_per_eV_per_atom_in_ranges_from_the_fermi_level": {"−1.5 to 0 eV": 0.77, "−0.3 to 0 eV": 0.95, "0 to 0.3 eV": 0.6, "0 to 1.5 eV": 1.16}, "shares_at_the_fermi_level_percent": {"La 5d": 67, "La 4f": 6, "Ni 3d": 5, "Cu 3d": 4, "the rest": 19}, "states_at_the_fermi_level_per_eV_per_atom_of_its_element": {"La 5d": 1.28, "La 4f": 0.11, "Ni 3d": 0.4, "Cu 3d": 0.09}}, "structure": {"cell": {"a": 5.608, "b": 4.573, "c": 7.531, "beta": 90.38}, "sites": [["La", "1a", 0, 0, 0], ["La", "1a", 0.2995, 0, 0.4857], ["La", "1b", 0.502, 0.5, 0.8588], ["La", "1b", 0.7839, 0.5, 0.3474], ["Ni", "1a", 0.4986, 0, 0.136], ["Cu", "1a", 0.8018, 0, 0.636], ["Cu", "1b", 0.2868, 0.5, 0.2067], ["Cu", "1b", 0.9997, 0.5, 0.7076]], "relaxed_in": "r²SCAN", "starting_structure": "a guess, made by putting other elements into another crystal's structure, and relaxing or resizing it with learned potentials"}, "ground_state": {"method": "r²SCAN", "program": "our DFT code", "energy_above_hull_meV_per_atom": 8, "magnetic_order": "none"}, "notes_on_the_results": {"notes": ["Within 1.5 eV of the Fermi level the density of states, per eV and atom and averaged over about 0.1 eV, is highest (1.57) at the lower end of that range. Within 1.5 eV of the Fermi level it is lowest (0.24) at −1.10 eV."]}, "run_times": {"this_property": ["Our DFT code, r²SCAN single point with density of states (8 atoms, 280 k-points, 1,512-point k-mesh for the density of states): 81 s on 16 vCPUs (AMD EPYC)."]}}